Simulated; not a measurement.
{"material": "amorphous As₁₇Sb₁₃Se₅₅.₃Te₁₄.₇", "family": "chalcogenide glasses", "design": {"Ge": 0, "As": 17, "Sb": 13, "Si": 0, "Ga": 0, "chalcogens": {"Se": 79, "Te": 21}}, "nominal_atomic_percent": {"As": 17, "Sb": 13, "Se": 55.3, "Te": 14.7}, "method": "One small cell of this glass. Two learned potentials were used, both NEPs fitted to r²SCAN-D3. The second is the first, fitted further with 1,739 structures of Sb with S, Se or Te. The second quenched this cell from the melt, at the density of its own larger glasses. The first's quench, which is also among the runs, only gave the glass's own record its density. r²SCAN-D3 in the DFT code relaxed the atoms without spin, with the volume held, and HSE06 was run on the result. A gap lies between a cell's highest filled and lowest empty levels at Γ. The gap without tail states leaves about four orbitals per hundred atoms out of each band. The formation energy is from the elements' crystals, with no correction. The quench is many orders of magnitude faster than any real melt's, and the glass has no hydrogen or pores, so a deposited film may be denser or lighter. This composition may crystallise or unmix when it is really melted. The potentials' structures are approximate, which can leave the gaps a little too narrow, and the second's haven't been compared with measurements. No glass with Sb and without Ge was compared with measurements.", "check_against_measurements": "None of these values has been checked against measurements.", "atoms_in_the_cell": {"As": 14, "Sb": 10, "Se": 44, "Te": 12}, "shows_crystalline_order": false, "formation_energy_ev_per_atom": -0.032, "r2scan_gap_ev": null, "r2scan_gap_without_tail_states_ev": 1.316, "hse06_gap_ev": null, "hse06_gap_without_tail_states_ev": 1.754, "relaxation": {"converged": true, "largest_force_left_ev_per_angstrom": 0.05}, "structure_from_the_learned_potential": {"cubic_cell_side_angstrom": 13.504, "positions_angstrom": {"As": [[1.321, 9.471, 9.299], [0.753, 7.192, 8.394], [3.353, 12.001, 1.986], [6.783, 10.308, 11.466], [10.513, 1.268, 6.848], [5.486, 4.559, 3.886], [2.377, 2.212, 8.475], [7.68, 8.073, 0.043], [4.617, 13.385, 7.524], [12.596, 12.199, 8.298], [9.423, 7.129, 12.0], [1.062, 0.158, 11.389], [0.299, 2.685, 5.635], [8.091, 3.589, 12.757]], "Sb": [[1.501, 11.033, 5.397], [13.201, 6.22, 11.594], [3.615, 8.853, 1.081], [1.763, 5.537, 3.494], [5.0, 0.068, 12.141], [7.867, 7.825, 3.732], [1.533, 1.851, 0.894], [9.167, 13.05, 9.83], [11.395, 9.277, 1.366], [5.317, 3.251, 6.318]], "Se": [[12.019, 1.015, 8.749], [6.697, 11.997, 9.747], [2.079, 2.305, 11.882], [12.097, 7.182, 9.389], [10.376, 11.29, 8.366], [8.351, 1.0, 7.844], [1.063, 9.347, 1.755], [9.042, 3.76, 3.046], [12.719, 12.168, 5.904], [1.791, 12.856, 3.537], [12.902, 4.247, 7.225], [2.177, 0.005, 7.448], [6.34, 6.403, 7.261], [6.849, 2.859, 2.818], [9.985, 9.272, 11.052], [7.75, 5.746, 5.464], [4.378, 7.649, 3.354], [6.086, 11.572, 13.395], [13.335, 3.742, 3.579], [4.615, 9.14, 11.27], [4.017, 0.692, 1.164], [5.675, 3.648, 12.955], [10.493, 7.344, 3.806], [5.213, 0.85, 5.41], [4.727, 1.852, 9.028], [2.959, 12.171, 11.351], [5.059, 10.953, 5.349], [0.573, 8.926, 4.005], [2.647, 3.597, 6.468], [8.601, 9.249, 6.541], [5.479, 11.409, 3.054], [3.489, 3.69, 2.898], [1.143, 5.739, 0.903], [11.706, 11.698, 2.549], [10.304, 1.799, 3.336], [1.781, 5.76, 9.952], [11.079, 6.652, 0.117], [8.8, 9.826, 1.189], [3.195, 6.467, 0.011], [0.414, 13.079, 0.13], [8.311, 1.196, 12.816], [7.695, 6.289, 1.607], [11.811, 2.871, 0.093], [4.148, 8.739, 5.429]], "Te": [[8.384, 0.12, 3.421], [10.935, 8.215, 6.137], [1.057, 9.139, 11.916], [3.906, 9.157, 8.814], [7.89, 7.934, 8.644], [11.786, 3.65, 11.192], [10.814, 0.529, 13.165], [9.823, 11.424, 4.219], [12.04, 10.523, 12.19], [5.578, 5.378, 11.06], [10.422, 3.912, 6.847], [7.932, 4.201, 10.207]]}}, "structure_relaxed_by_dft": {"cubic_cell_side_angstrom": 13.504, "positions_angstrom": {"As": [[1.665, 9.356, 9.069], [1.201, 7.105, 8.086], [3.458, 11.735, 1.854], [6.826, 10.323, 11.472], [10.71, 1.26, 7.259], [5.14, 4.241, 3.465], [3.082, 2.901, 8.582], [7.832, 8.372, 0.075], [4.087, 13.405, 7.327], [13.046, 12.215, 8.426], [9.518, 6.92, 12.472], [1.061, 0.304, 11.508], [0.026, 2.617, 4.971], [8.031, 3.692, 12.269]], "Sb": [[1.513, 10.866, 5.53], [12.843, 6.282, 10.958], [3.923, 7.99, 1.721], [1.584, 4.679, 4.418], [4.93, 0.161, 12.315], [7.91, 8.089, 3.989], [0.714, 3.034, 0.651], [8.833, 13.119, 10.215], [11.413, 9.081, 2.013], [5.875, 3.005, 5.84]], "Se": [[12.12, 0.862, 9.147], [6.426, 12.09, 9.817], [1.992, 2.508, 11.855], [12.349, 7.261, 8.549], [10.958, 11.046, 8.66], [8.45, 0.915, 8.034], [1.454, 8.938, 2.12], [8.63, 3.793, 2.645], [12.924, 12.359, 6.003], [2.035, 12.525, 3.629], [13.276, 3.978, 6.939], [1.972, 1.016, 7.41], [6.549, 6.458, 7.204], [6.544, 3.104, 1.821], [10.459, 8.709, 11.076], [7.797, 5.794, 5.318], [4.463, 7.125, 4.208], [6.211, 11.644, 13.399], [12.739, 4.135, 3.233], [4.833, 8.934, 11.422], [4.107, 0.478, 1.313], [5.649, 4.106, 12.467], [10.476, 7.732, 4.112], [5.003, 0.673, 5.229], [5.071, 1.588, 8.817], [2.909, 12.298, 11.353], [5.374, 10.709, 5.285], [0.569, 8.66, 4.283], [3.676, 4.366, 6.695], [8.46, 9.463, 7.016], [5.52, 10.784, 2.966], [3.091, 3.092, 2.964], [0.835, 5.681, 0.312], [11.519, 11.63, 3.038], [8.737, 2.111, 4.318], [1.639, 5.571, 9.889], [11.012, 6.484, 0.67], [9.124, 10.023, 1.155], [3.186, 5.938, 0.215], [0.228, 13.326, 0.266], [8.243, 1.254, 12.296], [7.21, 6.772, 1.748], [11.611, 3.171, 13.3], [3.777, 8.944, 5.549]], "Te": [[7.945, 0.122, 2.888], [10.908, 9.747, 6.361], [1.13, 8.845, 11.634], [4.293, 8.839, 8.924], [8.347, 7.507, 8.72], [11.23, 3.763, 10.463], [11.311, 0.566, 13.274], [9.402, 11.89, 4.416], [12.242, 10.156, 12.208], [5.207, 4.805, 10.015], [10.785, 3.982, 7.525], [8.024, 4.402, 9.756]]}}, "notes_on_the_results": {"why_null": "Values of r2scan_gap_ev and hse06_gap_ev that aren't known to be sound are left out."}, "run_times": ["the first learned potential's quench at 0.5 K/ps in LAMMPS, 4 melts to a run, 4 runs (400 to 401 atoms): 4,796 to 5,018 s each on 4 vCPUs (AMD EPYC).", "the second learned potential's quench at 0.5 K/ps in LAMMPS, 16 melts to a run: 8,351 s on 16 vCPUs (AMD EPYC).", "the second learned potential's quench of small cells in LAMMPS, 6 cells to a run: 106 s on 8 vCPUs (AMD EPYC).", "r²SCAN-D3 relaxation of the atoms in the DFT code, 6 cells to a run: 330 s on 16 vCPUs (AMD EPYC).", "HSE06 single point, 6 cells to a run: 201 s on 16 vCPUs (AMD EPYC).", "r²SCAN-D3 single point, 6 cells to a run: 140 s on 16 vCPUs (Intel Xeon)."]}